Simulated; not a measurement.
{"material": "P6₃/mmc La(0001) on Fm-3m LaN(100)", "family": "metals on semiconductors and insulators", "design": {"substrate": "LaN", "film": "La", "fit": 1}, "method": "One abrupt interface between two stoichiometric slabs in vacuum, at 0 K, with the film strained to the substrate. Indices are on the axes of each space group's standard setting. Each crystal was relaxed beforehand in r²SCAN+rVV10 in VASP. The learned potential PET-MAD ranked its faces and endings, and with D3 chose the arrangement, and but for magnetic metals and some other magnets set the film's thinning and inner displacements and each slab's far face, which DFT holds as they are. r²SCAN+rVV10 in our DFT code (PAW, 480 eV, dipole correction) relaxed up to 6 Å on each side of the interface, and the same atoms of each slab alone, for up to three pairs of endings. The values are those of the pair with the highest work of separation less the cost of its two cuts, which is the potential's less what the bare slabs gain in DFT. Band edges are those of the unstrained bulk crystals in HSE06, plus any spin–orbit shift from r²SCAN in VASP, lined up by the atoms' potentials in each slab's middle, and followed to the interface along any field there.", "check_against_measurements": {"summary": "The barriers were compared with published measurements on 249 pairs, whatever face was measured and with a pair's two barriers related by its measured gap, and were 0.45 eV off for electrons and 0.53 for holes (root mean square), with the largest misses on wide gaps. Their differences between two substrates under one metal beat predicting none, though for electrons only narrowly without the gaps of over 5 eV, but those between two metals on one substrate didn't: they were 0.44 eV off against 0.38, though 70% of those measured at 0.2 eV or more had the right sign. The works were compared with those of 62 pairs, mostly from liquid drops on ceramics or glass and then raised by 28% (the median by which the solid metals' calculated surface energies exceed their liquids' measured surface tensions), and were 0.76 J/m² too high on average, most of all on nitrides, SiC and diamond, and their differences were worse than predicting none (1.04 against 0.54 J/m²). The dipole is unchecked. Where two metals' barriers were calculated to differ by 0.65 eV or more, the measured difference was typically a third of that, so a ranking of metals is the calculation's, and may not hold in real contacts. The 25 electron barriers that were calculated at 0.6 eV or less, with 1.5 eV or more for holes, were 0.5 eV too low on average. About a fifth of the library was added after this comparison: most of its magnets, ordered alloys and semimetals, every crystal of over 24 atoms, and those with Pr, Nd or a noble gas. Eleven electron barriers with those metals, seven of them Cr's, were then 0.77 eV off, or 0.43 without Cr on BN, which was 2.2 eV too low. Three more were stopped unfinished.", "properties": {"electron barrier": {"bar": "missed, with an error in a change of substrate of 0.63 eV, against a bar of 0.40 and 1.31 for predicting no change", "least_change_taken_as_resolved": "0.65 eV"}, "hole barrier": {"bar": "missed, with an error in a change of substrate of 0.80 eV, against a bar of 0.40 and 1.71 for predicting no change", "least_change_taken_as_resolved": "0.8 eV"}}, "failed": {"a barrier's change between two metals on one substrate": "an error of 0.44 eV, against a bar of 0.40 and 0.38 for predicting no change", "work of separation": "an error in a change of 1.04 J/m², against a bar of 0.45 and 0.54 for predicting no change"}}, "known_limit": "Against measurements of liquid metals on crystals with a gap, this method's works of separation did worse than predicting no change. They are those of ideal, clean faces, and can be many times the measured ones, above all on diamond, SiC and nitrides. Our DFT code often warns that a k-mesh, which is shifted off Γ, lacks the crystal's symmetry. For 107 bulk crystals with that warning, the HSE06 gaps were within 0.1 eV of VASP's. Its effect on the slabs is untested.", "warnings": ["Nothing tests how far the two crystals would react in time, or whether this interface could be grown. Other faces, endings or oxygen contents can give very different values."], "caution": "Some of these results are doubtful; see the notes after them.", "substrate": {"formula": "LaN", "space_group": "Fm-3m", "lattice_lengths_A": [5.29, 5.29, 5.29], "face": "(100)", "cells_in_the_ending": 1, "outer_planes_before_relaxing": "LaN, LaN at 2.6 Å", "on_the_relaxed_bare_face": "each element's outermost atom lies at a depth of 0.0 Å for La and 0.2 Å for N", "hse06_gap_eV": 0.64, "r2scan_rvv10_gap_without_spin_orbit_coupling_eV": 0.13, "spin_orbit_coupling_included": true, "bare_ionisation_energy_eV": 3.45, "bare_electron_affinity_eV": 2.8}, "film": {"formula": "La", "space_group": "P6_3/mmc", "lattice_lengths_A": [3.75, 3.75, 11.956], "face": "(0001)", "cells_in_the_ending": 1, "outer_planes_before_relaxing": "La, La at 3.0 Å", "note": "The lattice lengths are the unstrained crystal's, and the bare levels the strained film's.", "bare_work_function_eV": 3.39}, "fit": "6 cells of La(0001) on 5 of LaN(100), with [11-20] along [011], in 70.0 Å² and 114 atoms; the film is strained by −0.3% and −4.0% in the plane and +2.9% along its normal", "values": {"electron_barrier_eV": -0.58, "hole_barrier_eV": 1.22, "work_of_separation_J_per_m2": 1.45, "shortest_distance_across_A": 2.35, "interface_dipole_eV": 1.17}, "standard_errors": {"electron_barrier_eV": 0.58, "hole_barrier_eV": 0.58, "interface_dipole_eV": 0.58}, "definitions": {"electron_barrier_eV": "The substrate's conduction edge less the Fermi level.", "hole_barrier_eV": "The Fermi level less the substrate's valence edge.", "work_of_separation_J_per_m2": "The energy to part the interface into two relaxed slabs, with the film still strained.", "shortest_distance_across_A": "The shortest distance between an atom of the substrate and one of the film.", "interface_dipole_eV": "How far joining raises the film's levels against the substrate's, from where a common vacuum level puts them.", "standard_errors": "Rough allowances for tied endings, a field in a slab, charge in r²SCAN's bands or a semimetal's gap on the k-mesh. They aren't statistical, and leave out the method's own error."}, "search": ["the learned potential PET-MAD, with D3's dispersion, relaxed 32 placings, and has a work of separation of 1.58 J/m² for this one", "LaN ends, before relaxing and in one cell of its face, in LaN, LaN at 2.6 Å", "La ends, before relaxing and in one cell of its face, in La, La at 3.0 Å"], "other_endings": [], "bonding": "shortest distance across 2.35 Å (La–N, the film's atom first); contacts within 1.17 times their covalent radii and 0.7 Å of both atoms' shortest: La–N 7.1 per nm² at 2.35–2.38 Å, La–La 1.4 per nm² at 3.90 Å", "structure": {"cell_A": [[3.741, 0.0, 0.0], [0.0, 18.703, 0.0], [0.0, 0.0, 46.08]], "symbols": "La N La N La N La N La N La N La N La N La N La N La N La N La N La N La N La N La N La N La N La N La N La N La N La N La N La N La N La N La N La N La N La N La N La N La N La N La N La N La N La N La N La N La N La N La N La La La La La La La La La La La La La La La La La La La La La La La La", "substrate_atoms": 90, "positions_from_the_learned_potential_A": [[0.0, 0.0, 6.84], [1.86, 1.86, 6.94], [1.87, 1.87, 9.37], [3.74, 0.0, 9.29], [0.0, 0.0, 11.97], [1.87, 1.87, 11.97], [1.87, 1.87, 14.61], [0.0, 0.0, 14.61], [0.0, 0.0, 17.26], [1.87, 1.87, 17.26], [1.87, 1.87, 19.9], [0.0, -0.0, 19.9], [0.0, 0.0, 22.55], [1.87, 1.87, 22.55], [1.87, 1.86, 25.07], [0.01, 0.01, 25.2], [0.04, 0.01, 27.63], [1.88, 1.86, 27.85], [0.0, 3.74, 6.84], [1.86, 5.6, 6.94], [1.87, 5.61, 9.37], [3.74, 3.74, 9.29], [0.0, 3.74, 11.97], [1.87, 5.61, 11.97], [1.87, 5.61, 14.61], [-0.0, 3.74, 14.61], [-0.0, 3.74, 17.26], [1.87, 5.61, 17.26], [1.87, 5.61, 19.9], [0.0, 3.74, 19.9], [-0.0, 3.74, 22.55], [1.87, 5.61, 22.55], [1.86, 5.6, 25.06], [3.73, 3.73, 25.18], [3.71, 3.73, 27.6], [1.85, 5.56, 27.82], [0.0, 7.48, 6.84], [1.86, 9.34, 6.94], [1.87, 9.35, 9.37], [3.74, 7.48, 9.29], [0.0, 7.48, 11.97], [1.87, 9.35, 11.97], [1.87, 9.35, 14.61], [-0.0, 7.48, 14.61], [-0.0, 7.48, 17.26], [1.87, 9.35, 17.26], [1.87, 9.35, 19.9], [0.0, 7.48, 19.9], [-0.0, 7.48, 22.55], [1.87, 9.35, 22.55], [1.86, 9.37, 25.1], [3.73, 7.46, 25.16], [3.7, 7.45, 27.57], [1.88, 9.3, 27.75], [0.0, 11.22, 6.84], [1.86, 13.08, 6.94], [1.87, 13.09, 9.37], [3.74, 11.22, 9.29], [0.0, 11.22, 11.97], [1.87, 13.09, 11.97], [1.87, 13.09, 14.61], [-0.0, 11.22, 14.61], [-0.0, 11.22, 17.26], [1.87, 13.09, 17.26], [1.87, 13.09, 19.9], [0.0, 11.22, 19.9], [-0.0, 11.22, 22.55], [1.87, 13.09, 22.55], [1.88, 13.07, 25.11], [0.0, 11.23, 25.23], [0.01, 11.2, 27.72], [1.89, 13.14, 27.79], [0.0, 14.96, 6.84], [1.86, 16.82, 6.94], [1.87, 16.83, 9.37], [3.74, 14.97, 9.29], [0.0, 14.96, 11.97], [1.87, 16.83, 11.97], [1.87, 16.83, 14.61], [-0.0, 14.96, 14.61], [-0.0, 14.96, 17.26], [1.87, 16.83, 17.26], [1.87, 16.83, 19.9], [0.0, 14.96, 19.9], [-0.0, 14.96, 22.55], [1.87, 16.83, 22.55], [1.88, 16.83, 25.07], [0.01, 14.99, 25.18], [0.03, 14.98, 27.59], [1.88, 16.87, 27.85], [2.9, 5.65, 39.24], [2.9, 7.62, 36.43], [0.41, 6.56, 33.01], [1.9, 8.96, 30.2], [1.02, 2.54, 39.24], [1.03, 4.5, 36.43], [2.98, 3.51, 33.1], [1.52, 5.55, 30.18], [2.9, 18.12, 39.24], [2.9, 1.39, 36.43], [0.66, 0.4, 33.04], [1.94, 1.93, 30.23], [1.02, 15.0, 39.24], [1.03, 16.97, 36.43], [3.22, 16.05, 33.12], [2.1, 16.85, 30.22], [2.9, 11.89, 39.24], [2.9, 13.85, 36.43], [1.18, 13.24, 33.6], [1.87, 13.43, 30.2], [1.02, 8.77, 39.24], [1.03, 10.74, 36.43], [2.42, 9.49, 33.89], [0.12, 11.06, 31.74]], "relaxed_positions_A": [[0.0, 0.0, 6.84], [1.86, 1.86, 6.94], [1.87, 1.87, 9.37], [3.74, 0.0, 9.29], [0.0, 0.0, 11.97], [1.87, 1.87, 11.97], [1.87, 1.87, 14.61], [0.0, 0.0, 14.61], [0.0, 0.0, 17.26], [1.87, 1.87, 17.26], [1.87, 1.87, 19.9], [0.0, 0.0, 19.9], [0.0, 0.0, 22.55], [1.87, 1.87, 22.55], [1.87, 1.87, 25.13], [0.0, 0.0, 25.28], [0.0, 0.01, 27.7], [1.87, 1.88, 27.93], [0.0, 3.74, 6.84], [1.86, 5.6, 6.94], [1.87, 5.61, 9.37], [3.74, 3.74, 9.29], [0.0, 3.74, 11.97], [1.87, 5.61, 11.97], [1.87, 5.61, 14.61], [0.0, 3.74, 14.61], [0.0, 3.74, 17.26], [1.87, 5.61, 17.26], [1.87, 5.61, 19.9], [0.0, 3.74, 19.9], [0.0, 3.74, 22.55], [1.87, 5.61, 22.55], [1.86, 5.6, 25.12], [3.74, 3.72, 25.29], [3.72, 3.72, 27.71], [1.85, 5.59, 27.95], [0.0, 7.48, 6.84], [1.86, 9.34, 6.94], [1.87, 9.35, 9.37], [3.74, 7.48, 9.29], [0.0, 7.48, 11.97], [1.87, 9.35, 11.97], [1.87, 9.35, 14.61], [0.0, 7.48, 14.61], [0.0, 7.48, 17.26], [1.87, 9.35, 17.26], [1.87, 9.35, 19.9], [0.0, 7.48, 19.9], [0.0, 7.48, 22.55], [1.87, 9.35, 22.55], [1.87, 9.37, 25.16], [3.73, 7.44, 25.26], [3.73, 7.44, 27.65], [1.88, 9.31, 27.85], [0.0, 11.22, 6.84], [1.86, 13.08, 6.94], [1.87, 13.09, 9.37], [3.74, 11.22, 9.29], [0.0, 11.22, 11.97], [1.87, 13.09, 11.97], [1.87, 13.09, 14.61], [0.0, 11.22, 14.61], [0.0, 11.22, 17.26], [1.87, 13.09, 17.26], [1.87, 13.09, 19.9], [0.0, 11.22, 19.9], [0.0, 11.22, 22.55], [1.87, 13.09, 22.55], [1.88, 13.07, 25.16], [0.01, 11.22, 25.31], [0.0, 11.23, 27.8], [1.89, 13.15, 27.87], [0.0, 14.96, 6.84], [1.86, 16.82, 6.94], [1.87, 16.83, 9.37], [3.74, 14.97, 9.29], [0.0, 14.96, 11.97], [1.87, 16.83, 11.97], [1.87, 16.83, 14.61], [0.0, 14.96, 14.61], [0.0, 14.96, 17.26], [1.87, 16.83, 17.26], [1.87, 16.83, 19.9], [0.0, 14.96, 19.9], [0.0, 14.96, 22.55], [1.87, 16.83, 22.55], [1.88, 16.84, 25.11], [0.01, 14.99, 25.26], [0.02, 15.01, 27.65], [1.87, 16.86, 27.94], [2.73, 5.58, 39.55], [2.74, 7.54, 36.74], [0.63, 6.93, 33.42], [1.86, 8.98, 30.21], [0.86, 2.46, 39.55], [0.87, 4.43, 36.74], [3.03, 3.7, 33.42], [1.75, 5.46, 30.3], [2.73, 18.05, 39.55], [2.74, 1.31, 36.74], [0.73, 0.62, 33.47], [1.86, 1.82, 30.28], [0.86, 14.93, 39.55], [0.87, 16.89, 36.74], [2.99, 16.23, 33.49], [1.92, 16.94, 30.29], [2.73, 11.81, 39.55], [2.74, 13.78, 36.74], [1.03, 13.31, 33.86], [1.91, 13.47, 30.23], [0.86, 8.69, 39.55], [0.87, 10.66, 36.74], [2.61, 9.86, 34.04], [0.1, 11.17, 31.7]], "largest_force_eV_per_A": 0.056}, "notes_on_the_results": {"warnings": ["The Fermi level has reached r²SCAN's own conduction band, whose carriers hold it back, so the barriers are less sure. The edges are read just behind the relaxed atoms.", "A negative barrier's size isn't reliable, since the edges were corrected after the charge had settled, and the k-mesh misses the band's extremum. It means that there is little or no barrier, and that the other is about the gap.", "The joined cell has rearranged, moving an atom of La in La by 1.4 Å, and another search could end elsewhere.", "In the joined cell, through much of the slab of La, some distances between neighbours have changed by about 0.4 Å beyond any strain, so it may no longer have the structure that is named."]}, "run_times": ["structure search with the learned potential PET-MAD and D3 (114 atoms): 113 s on 16 vCPUs (Intel Xeon).", "r²SCAN+rVV10 potentials and edges of a bulk crystal in our DFT code (2 atoms): 3 s on 16 vCPUs (AMD EPYC).", "HSE06 band edges of a bulk crystal in our DFT code (2 atoms): 4 s on 16 vCPUs (AMD EPYC).", "r²SCAN+rVV10 relaxation of a slab in our DFT code (114 atoms): 4,245 s on 16 vCPUs (Intel Xeon).", "r²SCAN+rVV10 relaxation of a slab in our DFT code, 2 runs (24 to 114 atoms): 201 to 2,023 s each on 16 vCPUs (Intel Xeon).", "r²SCAN+rVV10 single point of a slab in our DFT code, 2 runs (24 to 114 atoms): 288 to 1,948 s each on 16 vCPUs (Intel Xeon).", "r²SCAN+rVV10 relaxation of a slab in our DFT code (90 atoms): 328 s on 16 vCPUs (Intel Xeon).", "r²SCAN+rVV10 single point of a slab in our DFT code (90 atoms): 310 s on 16 vCPUs (Intel Xeon)."]}